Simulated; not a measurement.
{"property": "how strain changes a point defect's energies", "host": "4H-SiC", "formula": "SiC", "defect": "B on a site of C paired with O on a site of C", "symbol": "B_C–O_C", "method": "Plane-wave PAW DFT, in a supercell of 400 sites with one k-point at Γ, Gaussian smearing of 0.01 eV and no symmetry, at 0 K and without vibrations, dispersion or spin–orbit coupling. Each charge starts from its own lowest site, structure and spin, which a search of many sites, rebonded shapes and random moves had found in r²SCAN and HSE06, without strain and with an older build. HSE06 relaxed the atoms to 0.005 eV/Å without strain, and to 0.01 at each strain of the series. DD-r²SCAN and r²SCAN each moved the atoms again, without strain. Each method has its own lattice and elastic constants, and its cutoff's middle is 510 eV in HSE06, 570 eV in DD-r²SCAN and 570 eV in r²SCAN. DD-r²SCAN is a dielectric-dependent global hybrid on r²SCAN, whose 15.1% of exact exchange is the inverse of r²SCAN's optical permittivity. G₀W₀ gives only the slope of the host's gap, on r²SCAN's orbitals and lattice and among 6×6×2 k-points. Each relaxed cell was searched for lower electronic states, with an open shell's net spin held. A strained one starts from the unstrained structure and magnetic order, so another form may come lower under strain. Dipoles come from the stress less the perfect supercell's, averaged over the defect's own symmetry. Charged formation energies have Kumagai and Oba's correction, with r²SCAN's static permittivity and its slope in the strain. Their dipoles take the band edge's own slope, in place of the program's estimated offset.", "known_error": "Against measurements, and as a share of their mean size, HSE06 missed the volumes of 12 dopants in Si, Ge, GaAs and diamond by 20% on average, the pressure shifts of 16 levels in Si, Ge, GaAs and InP by 19%, and the traceless dipoles of 6 defects in Si and diamond by 26%, with every clear sign right. Most of those levels' shifts are largely the band's own. No other host was checked, and so no oxide or nitride.", "definitions": "Strain and stress are positive in tension. The conventional cell's a lies along x and its b in the plane of x and y, and tensors are listed as xx, yy, zz, yz, xz and xy. The elastic dipole is minus the formation energy's slope in the strain, with the atoms' chemical potentials fixed. The relaxation volume is that energy's slope in the pressure, where 1 Å³ is 6.24 meV/GPa. It's the crystal's change of volume at a fixed number of sites. An atom's listed neighbours are only its nearest, and may leave out bonds that are over about a tenth longer. A charged defect's values depend on where its electrons go, and have the Fermi level tied to the valence band's top unless they name the conduction band. Where a strain splits either edge, dipoles and slopes take its mean, while the series takes the highest valence state and the lowest conduction one. Under biaxial strain the crystal is a film on the named plane with a free face, and under uniaxial stress a bar along the named direction with free sides, both by linear elasticity. Slopes are for the printed orientation under each equivalent plane or direction. The series takes at each sign the one that lowers the energy most, as if the defect could turn. Each charge is oriented and turned by itself, so the difference of two charges' printed slopes needn't be a level's. The values hold only for the printed form and its copies under the host's symmetry. Any form on an unlike site or along an unlike bond (basal instead of along c, or the reverse) wasn't strained, though it can lie close in energy and have slopes of the other sign.", "notes": [], "host_crystal": {"space_group": "P6_3mc", "a_b_c_Å": {"HSE06": [3.073, 3.073, 10.056], "DD-r²SCAN": [3.069, 3.069, 10.048], "r²SCAN": [3.078, 3.078, 10.077]}, "volume_per_atom_Å3": {"HSE06": 10.28, "DD-r²SCAN": 10.25, "r²SCAN": 10.33}, "bulk_modulus_GPa": {"HSE06": 232, "DD-r²SCAN": 235, "r²SCAN": 227}, "elastic_constants_in_HSE06_GPa": {"C11": 528, "C12": 115, "C13": 57, "C33": 577, "C44": 171, "C66": 207}, "band_gap_eV": {"HSE06": 3.15, "DD-r²SCAN": 3.51, "r²SCAN": 2.61}, "gap_under_pressure_meV_per_GPa": {"HSE06": 2.3, "DD-r²SCAN": 3.0, "r²SCAN": 2.3, "G₀W₀": 4.4}, "dipole_to_add_per_unit_charge_for_the_conduction_band_in_HSE06_eV": [-2.6, -2.6, 6.8, 0.0, 0.0, 0.0]}, "states": [{"charge": 1, "net_spin_μB": 0, "structure_in_HSE06": {"point_group_within_0.1_Å": "m", "in_words": "One B has 4 Si at 1.84 to 1.96 Å, and lies on a site of C, which in the perfect crystal has 4 neighbours at a mean 1.88 Å. One O has 3 Si at 1.89 to 1.95 Å, and lies 0.18 Å from a site of C, which in the perfect crystal has 4 neighbours at a mean 1.88 Å.", "nearest_atoms_Å": ["B 0.00 -0.91 -1.33", "O 0.00 0.91 1.33", "Si 0.00 0.90 -1.00", "Si 1.59 1.80 1.82", "Si -1.59 1.80 1.82", "Si 1.58 -1.80 -0.73", "Si -1.58 -1.80 -0.73", "Si 0.00 -0.98 1.80", "Si 0.00 -0.88 -3.29"]}, "Bader_charges_and_volumes_in_HSE06": "B -2.86 e and 17.3 Å³; O -1.69 e and 12.9 Å³; the perfect host's C -2.87 e and 16.3 Å³; the perfect host's Si +2.87 e and 4.3 Å³", "elastic_dipole_eV": {"HSE06": [5.0, 6.2, 5.0, -1.2, 0.0, 0.0], "DD-r²SCAN": [4.9, 6.1, 5.3, -1.3, 0.0, 0.0], "r²SCAN": [5.2, 6.4, 5.3, -1.3, 0.0, 0.0]}, "relaxation_volume_Å3": {"HSE06": 3.7, "DD-r²SCAN": 3.7, "r²SCAN": 4.0}, "relaxation_volume_with_the_Fermi_level_at_the_conduction_band_Å3": {"HSE06": 4.1, "DD-r²SCAN": 4.2, "r²SCAN": 4.3}, "slopes_of_the_formation_energy": {"meV_per_%_of_biaxial_strain": {"(0 0 1)": {"HSE06": -102, "DD-r²SCAN": -100, "r²SCAN": -107}}, "meV_per_%_of_strain_under_uniaxial_stress": {"[1 0 0]": {"HSE06": -33, "DD-r²SCAN": -32, "r²SCAN": -35}, "[1 1 0], [0 1 0]": {"HSE06": -44, "DD-r²SCAN": -44, "r²SCAN": -46}}}}, {"charge": 0, "net_spin_μB": 1, "structure_in_HSE06": {"point_group_within_0.04_Å": "m", "in_words": "One B has 4 Si at 1.89 to 1.95 Å, and lies on a site of C, which in the perfect crystal has 4 neighbours at a mean 1.88 Å. One O has 3 Si at 1.80 to 1.88 Å, and lies 0.47 Å from a site of C, which in the perfect crystal has 4 neighbours at a mean 1.88 Å. The largest moments, in μB, are 0.37 on Si.", "nearest_atoms_Å": ["B 0.95 0.55 -1.16", "O -0.95 -0.55 1.16", "Si -2.18 0.55 1.89", "Si -0.61 -2.16 1.89", "Si -0.63 -0.36 -0.68", "Si 0.98 2.37 -0.59", "Si 2.55 -0.34 -0.59", "Si 0.96 0.55 -3.12", "Si 1.21 0.70 1.98"]}, "Bader_charges_and_volumes_in_HSE06": "B -2.83 e and 17.4 Å³; O -1.74 e and 12.4 Å³", "elastic_dipole_eV": {"HSE06": [15.1, 8.4, 3.9, 2.4, 4.2, 5.8], "DD-r²SCAN": [15.8, 8.5, 3.9, 2.6, 4.5, 6.3], "r²SCAN": [15.1, 8.4, 3.9, 2.4, 4.1, 5.9]}, "relaxation_volume_Å3": {"HSE06": 6.3, "DD-r²SCAN": 6.4, "r²SCAN": 6.4}, "slopes_of_the_formation_energy": {"meV_per_%_of_biaxial_strain": {"(0 0 1)": {"HSE06": -227, "DD-r²SCAN": -236, "r²SCAN": -228}}, "meV_per_%_of_strain_under_uniaxial_stress": {"[1 0 0], [1 1 0]": {"HSE06": -130, "DD-r²SCAN": -138, "r²SCAN": -132}, "[0 1 0]": {"HSE06": -9, "DD-r²SCAN": -7, "r²SCAN": -10}}}}, {"charge": -1, "net_spin_μB": 0, "structure_in_HSE06": {"point_group_within_0.1_Å": "1", "in_words": "One O has 2 Si at 1.66 Å, and lies 0.76 Å from a site of C, which in the perfect crystal has 4 neighbours at a mean 1.88 Å. One B has 4 Si at 1.92 to 1.99 Å, and lies 0.18 Å from a site of C, which in the perfect crystal has 4 neighbours at a mean 1.88 Å.", "nearest_atoms_Å": ["O -0.46 -1.45 -0.23", "B 0.46 1.45 0.23", "Si 0.73 -2.05 0.75", "Si -0.83 -1.15 -1.83", "Si 0.57 1.55 -1.69", "Si 2.11 0.66 0.84", "Si 0.54 3.31 0.84", "Si -1.19 0.60 0.95"]}, "Bader_charges_and_volumes_in_HSE06": "O -1.72 e and 11.5 Å³; B -2.66 e and 17.2 Å³", "elastic_dipole_eV": {"HSE06": [13.8, 1.5, 17.6, 3.6, -5.7, -11.3], "DD-r²SCAN": [14.4, 1.8, 18.1, 3.8, -5.9, -11.7], "r²SCAN": [13.9, 1.8, 17.7, 3.6, -5.7, -11.2]}, "relaxation_volume_Å3": {"HSE06": 7.6, "DD-r²SCAN": 7.8, "r²SCAN": 7.9}, "relaxation_volume_with_the_Fermi_level_at_the_conduction_band_Å3": {"HSE06": 7.2, "DD-r²SCAN": 7.4, "r²SCAN": 7.5}, "slopes_of_the_formation_energy": {"meV_per_%_of_biaxial_strain": {"(0 0 1)": {"HSE06": -118, "DD-r²SCAN": -129, "r²SCAN": -126}}, "meV_per_%_of_strain_under_uniaxial_stress": {"[1 0 0]": {"HSE06": -121, "DD-r²SCAN": -127, "r²SCAN": -123}, "[1 1 0]": {"HSE06": 108, "DD-r²SCAN": 108, "r²SCAN": 102}, "[0 1 0]": {"HSE06": -128, "DD-r²SCAN": -135, "r²SCAN": -130}}}}], "levels": [{"transition": "(+1/0)", "above_the_valence_band_eV": {"HSE06": 2.42, "DD-r²SCAN": 2.52, "r²SCAN": 1.96}, "growth_of_its_distance_from_the_valence_band_meV_per_GPa": {"HSE06": 16, "DD-r²SCAN": 17, "r²SCAN": 15}, "growth_of_its_distance_from_the_conduction_band_meV_per_GPa": {"HSE06": -14, "DD-r²SCAN": -14, "r²SCAN": -13}}, {"transition": "(0/-1)", "notes": ["These charges' lowest forms are different centres, on unlike sites, along unlike axes or with their parts exchanged. So this level and its shifts hold only if the defect can move from one to the other."], "above_the_valence_band_eV": {"HSE06": 2.58, "DD-r²SCAN": 2.78, "r²SCAN": 2.21}, "growth_of_its_distance_from_the_valence_band_meV_per_GPa": {"HSE06": 8, "DD-r²SCAN": 9, "r²SCAN": 9}, "growth_of_its_distance_from_the_conduction_band_meV_per_GPa": {"HSE06": -6, "DD-r²SCAN": -6, "r²SCAN": -7}}], "agreement_of_the_methods": "Each of the defect's volumes and slopes has 3 methods. Of the 19 that aren't close to zero, they agree on every sign, and their range is a median 6% of the largest size. They agree on the order of the charges' volumes.", "series_in_HSE06": {"hydrostatic_pressure": {"volume_change_%": [-1.5, 0.0, 1.5], "pressure_GPa": [3.6, 0.0, -3.38], "band_gap_eV": [3.153, 3.146, 3.138], "charge_+1": {"change_in_formation_energy_meV": [80, 0, -83], "the_same_at_the_conduction_band_meV": [87, 0, -91], "mean_distance_from_B_to_its_4_nearest_Si_Å": [1.895, 1.904, 1.914], "mean_distance_from_O_to_its_3_nearest_Si_Å": [1.904, 1.907, 1.912]}, "charge_0": {"change_in_formation_energy_meV": [136, 0, -137], "mean_distance_from_B_to_its_4_nearest_Si_Å": [1.906, 1.916, 1.927], "mean_distance_from_O_to_its_3_nearest_Si_Å": [1.822, 1.829, 1.837]}, "charge_-1": {"change_in_formation_energy_meV": [163, 0, -167], "mean_distance_from_O_to_its_2_nearest_Si_Å": [1.659, 1.66, 1.662], "mean_distance_from_B_to_its_4_nearest_Si_Å": [1.941, 1.951, 1.961]}, "(+1/0)_above_the_valence_band_eV": [2.475, 2.419, 2.364], "(0/-1)_between_different_centres_above_the_valence_band_eV": [2.608, 2.581, 2.551]}, "biaxial_strain_on_(0 0 1)": {"strain_%": [-2.0, -1.0, 0.0, 1.0, 2.0], "stress_GPa": [-13.7, -6.58, 0.0, 6.06, 11.62], "volume_change_per_unit_strain": 1.8, "band_gap_eV": [2.986, 3.073, 3.146, 3.145, 3.042], "rise_of_the_valence_top_beyond_its_mean_slope_meV": [13, 3, 0, 64, 161], "charge_+1": {"change_in_formation_energy_meV": [204, 102, 0, -46, -96], "the_same_at_the_conduction_band_meV": [44, 29, 0, -47, -200], "mean_distance_from_B_to_its_4_nearest_Si_Å": [1.879, 1.892, 1.904, 1.917, 1.935], "mean_distance_from_O_to_its_3_nearest_Si_Å": [1.859, 1.881, 1.907, 1.943, 2.063]}, "charge_0": {"change_in_formation_energy_meV": [413, 218, 0, -234, -480], "mean_distance_from_B_to_its_4_nearest_Si_Å": [1.888, 1.902, 1.916, 1.93, 1.944], "mean_distance_from_O_to_its_3_nearest_Si_Å": [1.825, 1.826, 1.829, 1.835, 1.84]}, "charge_-1": {"change_in_formation_energy_meV": [160, 100, 0, -195, -448], "mean_distance_from_O_to_its_2_nearest_Si_Å": [1.661, 1.66, 1.66, 1.66, 1.661], "mean_distance_from_B_to_its_4_nearest_Si_Å": [1.927, 1.939, 1.951, 1.963, 1.974]}, "(+1/0)_above_the_valence_band_eV": [2.628, 2.534, 2.419, 2.23, 2.035], "(0/-1)_between_different_centres_above_the_valence_band_eV": [2.328, 2.463, 2.581, 2.62, 2.612], "notes": ["At -2% and -1%, the two levels of the charge 0 are in reverse order, so these forms give it no stable range there, though another of its centres might."]}, "uniaxial_stress_along_[1 0 0]_unless_another_is_named": {"strain_%": [-1.0, 0.0, 1.0], "stress_GPa": [-5.12, 0.0, 4.87], "volume_change_per_unit_strain": 0.71, "band_gap_eV": [3.04, 3.146, 3.069], "rise_of_the_valence_top_beyond_its_mean_slope_meV": [55, 0, 50], "charge_+1": {"direction": ["[1 0 0]", null, "[1 1 0]"], "change_in_formation_energy_meV": [86, 0, 2], "the_same_at_the_conduction_band_meV": [-20, 0, -75], "mean_distance_from_B_to_its_4_nearest_Si_Å": [1.899, 1.904, 1.909], "mean_distance_from_O_to_its_3_nearest_Si_Å": [1.899, 1.907, 1.922]}, "charge_0": {"direction": ["[0 1 0]", null, "[1 0 0]"], "change_in_formation_energy_meV": [6, 0, -138], "mean_distance_from_B_to_its_4_nearest_Si_Å": [1.912, 1.916, 1.922], "mean_distance_from_O_to_its_3_nearest_Si_Å": [1.822, 1.829, 1.829]}, "charge_-1": {"direction": ["[1 1 0]", null, "[0 1 0]"], "change_in_formation_energy_meV": [-170, 0, -182], "mean_distance_from_O_to_its_2_nearest_Si_Å": [1.658, 1.66, 1.662], "mean_distance_from_B_to_its_4_nearest_Si_Å": [1.948, 1.951, 1.956]}, "(+1/0)_above_the_valence_band_eV": [2.339, 2.419, 2.278], "(0/-1)_between_different_centres_above_the_valence_band_eV": [2.405, 2.581, 2.537]}}, "run_times": ["HSE06 relaxation and search for lower states of the perfect supercell, in the DFT code (400 atoms): 40 s on one H200.", "HSE06 relaxation and search for lower states, in the DFT code, 3 runs (400 atoms): 38 to 45 s each on one H200.", "HSE06 relaxations and searches for lower states under strain of the perfect supercell, in the DFT code, 3 runs (400 atoms): 72 to 78 s each on one H200.", "HSE06 relaxations and searches for lower states under strain of the perfect supercell, in the DFT code, 2 runs (400 atoms): 73 to 140 s each on one H100.", "HSE06 relaxations and searches for lower states under strain, in the DFT code, 3 runs (400 atoms): 271 to 285 s each on one H200.", "DD-r²SCAN relaxation and search for lower states of the perfect supercell, in the DFT code (400 atoms): 55 s on one H200.", "DD-r²SCAN relaxation and search for lower states, in the DFT code, 3 runs (400 atoms): 53 to 60 s each on one H200.", "r²SCAN relaxation and search for lower states of the perfect supercell, in the DFT code (400 atoms): 135 s on 16 vCPUs (AMD EPYC).", "r²SCAN relaxation and search for lower states, in the DFT code, 3 runs (400 atoms): 211 to 443 s each on 16 vCPUs (Intel Xeon)."]}